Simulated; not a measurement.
{"material": "Fm-3m PbSe(100) on F-43m BP(110)", "family": "junctions of semiconductors and insulators", "design": {"substrate": "BP", "film": "PbSe", "fit": 1}, "method": "One abrupt interface between two stoichiometric slabs in vacuum, at 0 K, with the film strained to the substrate. Indices are on the axes of each space group's standard setting. Each crystal was relaxed beforehand in r²SCAN+rVV10 in VASP. The learned potential PET-MAD ranked its faces and endings, and with D3 chose the arrangement, and but for magnetic metals and some other magnets set the film's thinning and inner displacements and each slab's far face, which DFT holds as they are. r²SCAN+rVV10 in our DFT code (PAW, 480 eV, dipole correction) relaxed up to 6 Å on each side of the interface, and the same atoms of each slab alone, for up to three pairs of endings. The values are those of the pair with the highest work of separation less the cost of its two cuts, which is the potential's less what the bare slabs gain in DFT. Band edges are those of the unstrained bulk crystals in HSE06, plus any spin–orbit shift, lined up by the atoms' potentials in each slab's middle, and followed to the interface along any field there. The spin–orbit shifts of PbSe are HSE06's own, on that build. They're how far the whole zone's edges move, against the mean potential, when the coupling is turned on.", "check_against_measurements": {"summary": "The valence offsets were compared with published measurements on 103 pairs, whatever face was measured, and the conduction offsets on 40, many of them derived from measured gaps. They were 0.91 and 0.93 eV off (root mean square). Half of the valence offsets were within 0.38 eV, but 19 missed by over 1 eV, and the worst by 3.9 eV. Sorted afterwards, those with a face that is said to be made neutral by a partly filled plane, or with a warning of a field, did no better than predicting no change, and those with a gap of over 6 eV were about 1.2 eV off. The work and the dipole are unchecked. About a fifth of the library was added after this comparison: most of its magnets, ordered alloys and semimetals, every crystal of over 24 atoms, and those with Pr, Nd or a noble gas.", "properties": {"valence offset": {"bar": "missed, with a mean error in a change of 0.92 eV, against a bar of 0.35 and 1.76 for predicting no change", "least_change_taken_as_resolved": "0.95 eV"}, "conduction offset": {"bar": "missed, with a mean error in a change of 0.70 eV, against a bar of 0.35 and 1.42 for predicting no change", "least_change_taken_as_resolved": "0.95 eV"}}}, "known_limit": "Our DFT code often warns that a k-mesh, which is shifted off Γ, lacks the crystal's symmetry. For 107 bulk crystals with that warning, the HSE06 gaps were within 0.1 eV of VASP's. Its effect on the slabs is untested.", "warnings": ["Nothing tests how far the two crystals would react in time, or whether this interface could be grown. Other faces, endings or oxygen contents can give very different values."], "caution": "Some of these results are doubtful; see the notes after them.", "substrate": {"formula": "BP", "space_group": "F-43m", "lattice_lengths_A": [4.527, 4.527, 4.527], "face": "(110)", "cells_in_the_ending": 1, "outer_planes_before_relaxing": "BP, BP at 1.6 Å", "on_the_relaxed_bare_face": "each element's outermost atom lies at a depth of 0.0 Å for P and 0.5 Å for B", "hse06_gap_eV": 1.95, "r2scan_rvv10_gap_without_spin_orbit_coupling_eV": 1.38, "spin_orbit_coupling_included": false, "bare_ionisation_energy_eV": 6.09, "bare_electron_affinity_eV": 4.14}, "film": {"formula": "PbSe", "space_group": "Fm-3m", "lattice_lengths_A": [6.145, 6.145, 6.145], "face": "(100)", "cells_in_the_ending": 1, "outer_planes_before_relaxing": "PbSe, PbSe at 3.1 Å", "on_the_relaxed_bare_face": "each element's outermost atom lies at a depth of 0.0 Å for Se and 0.1 Å for Pb", "note": "The lattice lengths are the unstrained crystal's, and the bare levels the strained film's.", "hse06_gap_eV": 0.15, "r2scan_rvv10_gap_without_spin_orbit_coupling_eV": 0.57, "spin_orbit_coupling_included": true, "bare_ionisation_energy_eV": 4.55, "bare_electron_affinity_eV": 4.4}, "fit": "3 cells of PbSe(100) on 4 of BP(110), with [001] along [1-10], in 58.0 Å² and 160 atoms; the film is strained by +4.2% and −1.8% in the plane and −0.1% along its normal", "values": {"valence_offset_eV": 0.35, "conduction_offset_eV": -1.44, "work_of_separation_J_per_m2": 0.64, "shortest_distance_across_A": 2.07, "interface_dipole_eV": -1.18, "alignment": "straddling (type I), with the lower conduction edge in PbSe and the higher valence edge in PbSe"}, "standard_errors": {}, "definitions": {"valence_offset_eV": "The film's valence edge less the substrate's.", "conduction_offset_eV": "The film's conduction edge less the substrate's.", "work_of_separation_J_per_m2": "The energy to part the interface into two relaxed slabs, with the film still strained.", "shortest_distance_across_A": "The shortest distance between an atom of the substrate and one of the film.", "interface_dipole_eV": "How far joining raises the film's levels against the substrate's, from where a common vacuum level puts them."}, "search": ["the learned potential PET-MAD, with D3's dispersion, relaxed 32 placings, and has a work of separation of 0.69 J/m² for this one", "BP ends, before relaxing and in one cell of its face, in BP, BP at 1.6 Å", "PbSe ends, before relaxing and in one cell of its face, in PbSe, PbSe at 3.1 Å"], "other_endings": [], "bonding": "shortest distance across 2.07 Å (Se–B, the film's atom first); contacts within 1.17 times their covalent radii and 0.7 Å of both atoms' shortest: Se–B 3.5 per nm² at 2.07–2.10 Å, Se–P 1.7 per nm² at 2.30 Å, Pb–B 3.5 per nm² at 2.50–2.51 Å, Pb–P 3.5 per nm² at 2.71–2.82 Å", "structure": {"cell_A": [[-6.402, 0.0, 0.0], [-3.201, -9.054, 0.0], [0.0, 0.0, 60.48]], "symbols": "B P B P B P B P B P B P B P B P B P B P B P B P B P B P B P B P B P B P B P B P B P B P B P B P B P B P B P B P B P B P B P B P B P B P B P B P B P B P B P B P B P B P B P B P B P B P B P B P B P B P B P B P B P B P B P B P Pb Se Pb Se Pb Se Pb Se Pb Se Pb Se Pb Se Pb Se Pb Se Pb Se Pb Se Pb Se Pb Se Pb Se Pb Se Pb Se Pb Se Pb Se Pb Se Pb Se Pb Se Pb Se Pb Se Pb Se", "substrate_atoms": 112, "positions_from_the_learned_potential_A": [[-4.8, -2.5, 8.4], [-6.4, -3.44, 7.93], [-6.4, -4.52, 9.65], [-4.8, -1.1, 9.67], [-4.8, -2.26, 11.28], [-6.4, -3.4, 11.27], [-6.4, -4.53, 12.88], [-4.8, -1.13, 12.88], [-4.8, -2.26, 14.48], [-6.4, -3.4, 14.48], [-6.4, -4.53, 16.08], [-4.8, -1.13, 16.08], [-4.8, -2.26, 17.68], [-6.4, -3.4, 17.68], [-6.4, -4.53, 19.28], [-4.8, -1.13, 19.28], [-4.8, -2.26, 20.88], [-6.4, -3.4, 20.88], [-6.4, -4.53, 22.48], [-4.8, -1.13, 22.48], [-4.8, -2.27, 24.08], [-6.4, -3.39, 24.08], [-6.4, -4.5, 25.69], [-4.81, -1.16, 25.69], [-4.81, -2.26, 27.33], [-6.4, -3.42, 27.37], [-6.44, -4.75, 28.8], [-4.78, -1.02, 28.87], [-1.6, -2.5, 8.4], [-3.2, -3.44, 7.93], [-3.2, -4.52, 9.65], [-1.6, -1.1, 9.67], [-1.6, -2.26, 11.28], [-3.2, -3.4, 11.27], [-3.2, -4.53, 12.88], [-1.6, -1.13, 12.88], [-1.6, -2.26, 14.48], [-3.2, -3.4, 14.48], [-3.2, -4.53, 16.08], [-1.6, -1.13, 16.08], [-1.6, -2.26, 17.68], [-3.2, -3.4, 17.68], [-3.2, -4.53, 19.28], [-1.6, -1.13, 19.28], [-1.6, -2.26, 20.88], [-3.2, -3.4, 20.88], [-3.2, -4.53, 22.48], [-1.6, -1.13, 22.48], [-1.6, -2.27, 24.09], [-3.2, -3.39, 24.09], [-3.2, -4.5, 25.71], [-1.6, -1.15, 25.71], [-1.59, -2.27, 27.37], [-3.22, -3.36, 27.35], [-3.29, -4.59, 28.85], [-1.5, -0.98, 28.89], [-4.8, -7.02, 8.4], [-6.4, -7.97, 7.93], [-6.4, -9.05, 9.65], [-4.8, -5.63, 9.67], [-4.8, -6.79, 11.28], [-6.4, -7.93, 11.27], [-3.2, 0.0, 12.88], [-4.8, -5.66, 12.88], [-4.8, -6.79, 14.48], [-6.4, -7.92, 14.48], [-3.2, 0.0, 16.08], [-4.8, -5.66, 16.08], [-4.8, -6.79, 17.68], [-6.4, -7.92, 17.68], [-3.2, 0.0, 19.28], [-4.8, -5.66, 19.28], [-4.8, -6.79, 20.88], [-6.4, -7.92, 20.88], [-3.2, 0.0, 22.48], [-4.8, -5.66, 22.48], [-4.8, -6.79, 24.07], [-6.4, -7.93, 24.09], [-3.21, -0.03, 25.69], [-4.8, -5.63, 25.65], [-4.8, -6.83, 27.16], [-6.39, -7.91, 27.25], [-6.37, -8.96, 28.9], [-4.81, -5.78, 28.77], [-8.0, -7.02, 8.4], [-3.2, -7.97, 7.93], [-3.2, -9.05, 9.65], [-8.0, -5.63, 9.67], [-8.0, -6.79, 11.28], [-3.2, -7.93, 11.27], [0.0, 0.0, 12.88], [-8.0, -5.66, 12.88], [-8.0, -6.79, 14.48], [-3.2, -7.92, 14.48], [0.0, 0.0, 16.08], [-8.0, -5.66, 16.08], [-8.0, -6.79, 17.68], [-3.2, -7.92, 17.68], [0.0, 0.0, 19.28], [-8.0, -5.66, 19.28], [-8.0, -6.79, 20.88], [-3.2, -7.92, 20.88], [0.0, 0.0, 22.48], [-8.0, -5.66, 22.48], [-8.0, -6.79, 24.07], [-3.2, -7.92, 24.06], [-6.4, -0.03, 25.63], [-8.0, -5.64, 25.66], [-8.02, -6.81, 27.21], [-3.2, -7.91, 27.17], [-9.54, -8.97, 28.74], [-8.1, -5.72, 28.81], [-2.68, -6.15, 52.52], [-5.57, -6.15, 52.55], [-5.69, -6.15, 49.64], [-2.45, -6.15, 49.64], [-2.52, -6.15, 46.46], [-5.72, -6.15, 46.46], [-5.72, -6.15, 43.39], [-2.52, -6.15, 43.39], [-2.52, -6.15, 40.32], [-5.72, -6.15, 40.32], [-5.72, -6.15, 37.25], [-2.52, -6.15, 37.25], [-2.75, -6.16, 33.97], [-5.58, -6.15, 34.29], [-6.5, -4.37, 31.17], [-3.53, -4.05, 30.86], [-2.68, -0.12, 52.52], [-5.57, -0.11, 52.55], [-5.69, -0.11, 49.64], [-2.45, -0.12, 49.64], [-2.52, -0.11, 46.46], [-5.72, -0.11, 46.46], [-5.72, -0.11, 43.39], [-2.52, -0.11, 43.39], [-2.52, -0.11, 40.32], [-5.72, -0.11, 40.32], [-5.72, -0.11, 37.25], [-2.52, -0.11, 37.25], [-2.38, -0.09, 34.31], [-5.92, -0.08, 34.33], [-3.21, -7.38, 30.66], [-6.41, -7.94, 30.71], [-5.88, -3.13, 52.52], [-2.37, -3.13, 52.55], [-2.48, -3.13, 49.64], [-5.66, -3.13, 49.64], [-5.72, -3.13, 46.46], [-2.52, -3.13, 46.46], [-2.52, -3.13, 43.39], [-5.72, -3.13, 43.39], [-5.72, -3.13, 40.32], [-2.52, -3.13, 40.32], [-2.52, -3.13, 37.25], [-5.72, -3.13, 37.25], [-5.93, -3.19, 34.35], [-2.39, -3.13, 34.34], [-4.38, -1.43, 31.56], [-1.14, -1.68, 31.03]], "relaxed_positions_A": [[-4.8, -2.5, 8.4], [-6.4, -3.44, 7.93], [-6.4, -4.52, 9.65], [-4.8, -1.1, 9.67], [-4.8, -2.26, 11.28], [-6.4, -3.4, 11.27], [-6.4, -4.53, 12.88], [-4.8, -1.13, 12.88], [-4.8, -2.26, 14.48], [-6.4, -3.4, 14.48], [-6.4, -4.53, 16.08], [-4.8, -1.13, 16.08], [-4.8, -2.26, 17.68], [-6.4, -3.4, 17.68], [-6.4, -4.53, 19.28], [-4.8, -1.13, 19.28], [-4.8, -2.26, 20.88], [-6.4, -3.4, 20.88], [-6.4, -4.53, 22.48], [-4.8, -1.13, 22.48], [-4.8, -2.27, 24.08], [-6.4, -3.39, 24.09], [-6.4, -4.5, 25.71], [-4.81, -1.15, 25.69], [-4.8, -2.24, 27.33], [-6.41, -3.37, 27.36], [-6.49, -4.74, 28.72], [-4.74, -1.03, 28.89], [-1.6, -2.5, 8.4], [-3.2, -3.44, 7.93], [-3.2, -4.52, 9.65], [-1.6, -1.1, 9.67], [-1.6, -2.26, 11.28], [-3.2, -3.4, 11.27], [-3.2, -4.53, 12.88], [-1.6, -1.13, 12.88], [-1.6, -2.26, 14.48], [-3.2, -3.4, 14.48], [-3.2, -4.53, 16.08], [-1.6, -1.13, 16.08], [-1.6, -2.26, 17.68], [-3.2, -3.4, 17.68], [-3.2, -4.53, 19.28], [-1.6, -1.13, 19.28], [-1.6, -2.26, 20.88], [-3.2, -3.4, 20.88], [-3.2, -4.53, 22.48], [-1.6, -1.13, 22.48], [-1.6, -2.27, 24.09], [-3.2, -3.4, 24.09], [-3.19, -4.5, 25.72], [-1.61, -1.14, 25.71], [-1.59, -2.24, 27.38], [-3.21, -3.36, 27.36], [-3.32, -4.6, 28.86], [-1.47, -0.99, 28.91], [-4.8, -7.02, 8.4], [-6.4, -7.97, 7.93], [-6.4, -9.05, 9.65], [-4.8, -5.63, 9.67], [-4.8, -6.79, 11.28], [-6.4, -7.93, 11.27], [-3.2, 0.0, 12.88], [-4.8, -5.66, 12.88], [-4.8, -6.79, 14.48], [-6.4, -7.92, 14.48], [-3.2, 0.0, 16.08], [-4.8, -5.66, 16.08], [-4.8, -6.79, 17.68], [-6.4, -7.92, 17.68], [-3.2, 0.0, 19.28], [-4.8, -5.66, 19.28], [-4.8, -6.79, 20.88], [-6.4, -7.92, 20.88], [-3.2, 0.0, 22.48], [-4.8, -5.66, 22.48], [-4.8, -6.79, 24.08], [-6.4, -7.92, 24.09], [-3.21, -0.03, 25.68], [-4.8, -5.63, 25.68], [-4.81, -6.86, 27.19], [-6.4, -7.93, 27.25], [-6.32, -8.99, 28.9], [-4.89, -5.71, 28.71], [-8.0, -7.02, 8.4], [-3.2, -7.97, 7.93], [-3.2, -9.05, 9.65], [-8.0, -5.63, 9.67], [-8.0, -6.79, 11.28], [-3.2, -7.93, 11.27], [0.0, 0.0, 12.88], [-8.0, -5.66, 12.88], [-8.0, -6.79, 14.48], [-3.2, -7.92, 14.48], [0.0, 0.0, 16.08], [-8.0, -5.66, 16.08], [-8.0, -6.79, 17.68], [-3.2, -7.92, 17.68], [0.0, 0.0, 19.28], [-8.0, -5.66, 19.28], [-8.0, -6.79, 20.88], [-3.2, -7.92, 20.88], [0.0, 0.0, 22.48], [-8.0, -5.66, 22.48], [-8.0, -6.78, 24.08], [-3.2, -7.92, 24.07], [-6.41, -0.03, 25.64], [-8.0, -5.64, 25.67], [-8.02, -6.82, 27.21], [-3.19, -7.93, 27.2], [-9.5, -8.95, 28.8], [-8.13, -5.72, 28.8], [-2.64, -6.13, 52.52], [-5.53, -6.13, 52.54], [-5.64, -6.13, 49.64], [-2.41, -6.13, 49.64], [-2.47, -6.13, 46.45], [-5.67, -6.13, 46.45], [-5.67, -6.13, 43.38], [-2.47, -6.13, 43.38], [-2.47, -6.13, 40.31], [-5.67, -6.13, 40.31], [-5.67, -6.13, 37.24], [-2.47, -6.13, 37.24], [-2.66, -6.13, 34.17], [-5.57, -6.12, 34.26], [-6.47, -4.55, 31.21], [-3.56, -4.15, 30.89], [-2.64, -0.1, 52.52], [-5.53, -0.1, 52.54], [-5.64, -0.09, 49.64], [-2.41, -0.1, 49.64], [-2.47, -0.09, 46.45], [-5.67, -0.09, 46.45], [-5.67, -0.09, 43.38], [-2.47, -0.09, 43.38], [-2.47, -0.09, 40.31], [-5.67, -0.09, 40.31], [-5.67, -0.09, 37.24], [-2.47, -0.09, 37.24], [-2.32, -0.07, 34.28], [-5.81, -0.07, 34.3], [-2.8, -7.44, 30.78], [-6.29, -7.9, 30.67], [-5.84, -3.12, 52.52], [-2.32, -3.11, 52.54], [-2.44, -3.11, 49.64], [-5.61, -3.11, 49.64], [-5.67, -3.11, 46.45], [-2.47, -3.11, 46.45], [-2.47, -3.11, 43.38], [-5.67, -3.11, 43.38], [-5.67, -3.11, 40.31], [-2.47, -3.11, 40.31], [-2.47, -3.11, 37.24], [-5.67, -3.11, 37.24], [-5.87, -3.13, 34.38], [-2.36, -3.1, 34.31], [-4.41, -1.53, 31.53], [-1.12, -1.79, 31.04]], "largest_force_eV_per_A": 0.051}, "notes_on_the_results": {"warnings": ["Spin–orbit coupling may close or invert PbSe's gap, so its edges may be out by a few tenths of an eV.", "The joined cell has rearranged, moving an atom of Pb in PbSe by 2.5 Å, and another search could end elsewhere.", "The comparison with measurements had no search of the whole zone, and took every spin–orbit shift from r²SCAN, so it doesn't test how the edges of PbSe are found here."]}, "run_times": ["structure search with the learned potential PET-MAD and D3 (160 atoms): 617 s on 16 vCPUs (AMD EPYC).", "r²SCAN+rVV10 potentials and edges of a bulk crystal in our DFT code, 2 runs (2 atoms): 4 to 6 s each on 16 vCPUs (AMD EPYC, Intel Xeon).", "HSE06 band edges of a bulk crystal in our DFT code, 2 runs (2 atoms): 6 to 7 s each on 16 vCPUs (AMD EPYC, Intel Xeon).", "r²SCAN+rVV10 relaxation of a slab in our DFT code, 3 runs (48 to 160 atoms): 77 to 886 s each on 16 vCPUs (Intel Xeon).", "r²SCAN+rVV10 single point of a slab in our DFT code, 3 runs (48 to 160 atoms): 80 to 443 s each on 16 vCPUs (Intel Xeon).", "HSE06 band edges of BP, at listed points and over the zone, in our DFT code (2 atoms): 7 s on 16 vCPUs (AMD EPYC).", "HSE06 band edges of PbSe, at listed points and over the zone, in our DFT code (2 atoms): 9 s on 16 vCPUs (Intel Xeon).", "HSE06 band edges of PbSe over the zone, without and with spin–orbit coupling, each started from r²SCAN, in our DFT code (2 atoms): 41 s on 16 vCPUs (Intel Xeon)."]}